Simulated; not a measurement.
{"material": "Fm-3m Au(110) on Fd-3m Y₂Ti₂O₇(110)", "family": "metals on semiconductors and insulators", "design": {"substrate": "Y2Ti2O7", "film": "Au", "fit": 1}, "method": "One abrupt interface between two stoichiometric slabs in vacuum, at 0 K, with the film strained to the substrate. Indices are on the axes of each space group's standard setting. Each crystal was relaxed beforehand in r²SCAN+rVV10 in VASP. The learned potential PET-MAD ranked its faces and endings, and with D3 chose the arrangement, and but for magnetic metals and some other magnets set the film's thinning and inner displacements and each slab's far face, which DFT holds as they are. r²SCAN+rVV10 in our DFT code (PAW, 480 eV, dipole correction) relaxed up to 6 Å on each side of the interface, and the same atoms of each slab alone, for up to three pairs of endings. The values are those of the pair with the highest work of separation less the cost of its two cuts, which is the potential's less what the bare slabs gain in DFT. Band edges are those of the unstrained bulk crystals in HSE06, plus any spin–orbit shift from r²SCAN in VASP, lined up by the atoms' potentials in each slab's middle, and followed to the interface along any field there.", "check_against_measurements": {"summary": "The barriers were compared with published measurements on 249 pairs, whatever face was measured and with a pair's two barriers related by its measured gap, and were 0.45 eV off for electrons and 0.53 for holes (root mean square), with the largest misses on wide gaps. Their differences between two substrates under one metal beat predicting none, though for electrons only narrowly without the gaps of over 5 eV, but those between two metals on one substrate didn't: they were 0.44 eV off against 0.38, though 70% of those measured at 0.2 eV or more had the right sign. The works were compared with those of 62 pairs, mostly from liquid drops on ceramics or glass and then raised by 28% (the median by which the solid metals' calculated surface energies exceed their liquids' measured surface tensions), and were 0.76 J/m² too high on average, most of all on nitrides, SiC and diamond, and their differences were worse than predicting none (1.04 against 0.54 J/m²). The dipole is unchecked. Where two metals' barriers were calculated to differ by 0.65 eV or more, the measured difference was typically a third of that, so a ranking of metals is the calculation's, and may not hold in real contacts. The 25 electron barriers that were calculated at 0.6 eV or less, with 1.5 eV or more for holes, were 0.5 eV too low on average. About a fifth of the library was added after this comparison: most of its magnets, ordered alloys and semimetals, every crystal of over 24 atoms, and those with Pr, Nd or a noble gas. Eleven electron barriers with those metals, seven of them Cr's, were then 0.77 eV off, or 0.43 without Cr on BN, which was 2.2 eV too low. Three more were stopped unfinished.", "properties": {"electron barrier": {"bar": "missed, with an error in a change of substrate of 0.63 eV, against a bar of 0.40 and 1.31 for predicting no change", "least_change_taken_as_resolved": "0.65 eV"}, "hole barrier": {"bar": "missed, with an error in a change of substrate of 0.80 eV, against a bar of 0.40 and 1.71 for predicting no change", "least_change_taken_as_resolved": "0.8 eV"}}, "failed": {"a barrier's change between two metals on one substrate": "an error of 0.44 eV, against a bar of 0.40 and 0.38 for predicting no change", "work of separation": "an error in a change of 1.04 J/m², against a bar of 0.45 and 0.54 for predicting no change"}}, "known_limit": "Against measurements of liquid metals on crystals with a gap, this method's works of separation did worse than predicting no change. They are those of ideal, clean faces, and can be many times the measured ones, above all on diamond, SiC and nitrides. Our DFT code often warns that a k-mesh, which is shifted off Γ, lacks the crystal's symmetry. For 107 bulk crystals with that warning, the HSE06 gaps were within 0.1 eV of VASP's. Its effect on the slabs is untested.", "warnings": ["Nothing tests how far the two crystals would react in time, or whether this interface could be grown. Other faces, endings or oxygen contents can give very different values."], "caution": "Some of these results are doubtful; see the notes after them.", "substrate": {"formula": "Y2Ti2O7", "space_group": "Fd-3m", "lattice_lengths_A": [10.079, 10.079, 10.079], "face": "(110)", "cells_in_the_ending": 1, "outer_planes_before_relaxing": "O₂, YTi at 0.3 Å, O₂ at 0.6 Å, Y₂Ti₂O₆ at 2.1 Å (the cut goes through a plane of O₄, and leaves it partly filled, with O₂)", "on_the_relaxed_bare_face": "each element's outermost atom lies at a depth of 0.0 Å for O, 0.3 Å for Y and 0.3 Å for Ti", "hse06_gap_eV": 4.5, "r2scan_rvv10_gap_without_spin_orbit_coupling_eV": 3.29, "spin_orbit_coupling_included": true, "bare_ionisation_energy_eV": 7.03, "bare_electron_affinity_eV": 2.53}, "film": {"formula": "Au", "space_group": "Fm-3m", "lattice_lengths_A": [4.112, 4.112, 4.112], "face": "(110)", "cells_in_the_ending": 1, "outer_planes_before_relaxing": "Au, Au at 1.5 Å, Au at 2.9 Å", "note": "The lattice lengths are the unstrained crystal's, and the bare levels the strained film's.", "bare_work_function_eV": 5.05}, "fit": "6 cells of Au(110) on 1 of Y₂Ti₂O₇(110), with [1-1-1] along [1-10], in 71.8 Å² and 180 atoms; the film is strained by +0.1% and +0.1% in the plane and +0.0% along its normal", "values": {"electron_barrier_eV": 1.47, "hole_barrier_eV": 3.03, "work_of_separation_J_per_m2": 0.69, "shortest_distance_across_A": 2.27, "interface_dipole_eV": 1.04}, "standard_errors": {}, "definitions": {"electron_barrier_eV": "The substrate's conduction edge less the Fermi level.", "hole_barrier_eV": "The Fermi level less the substrate's valence edge.", "work_of_separation_J_per_m2": "The energy to part the interface into two relaxed slabs, with the film still strained.", "shortest_distance_across_A": "The shortest distance between an atom of the substrate and one of the film.", "interface_dipole_eV": "How far joining raises the film's levels against the substrate's, from where a common vacuum level puts them."}, "search": ["the learned potential PET-MAD, with D3's dispersion, relaxed 32 placings, and has a work of separation of 0.74 J/m² for this one", "Y₂Ti₂O₇ ends, before relaxing and in one cell of its face, in O₂, YTi at 0.3 Å, O₂ at 0.6 Å, Y₂Ti₂O₆ at 2.1 Å (the cut goes through a plane of O₄, and leaves it partly filled, with O₂)"], "other_endings": [], "bonding": "shortest distance across 2.27 Å (Au–O, the film's atom first); contacts within 1.17 times their covalent radii and 0.7 Å of both atoms' shortest: Au–O 2.8 per nm² at 2.27 Å, Au–Ti 1.4 per nm² at 2.81 Å, Au–Y 2.8 per nm² at 3.36–3.50 Å", "structure": {"cell_A": [[7.127, 0.0, 0.0], [0.0, 10.079, 0.0], [0.0, 0.0, 48.0]], "symbols": "O O Y Ti O O Y Y Ti Ti O O O O O O O O O O Y Y Ti Ti O O O O Y Y Ti Ti O O O O O O O O O O Y Y Ti Ti O O O O Y Y Ti Ti O O O O O O O O O O Y Y Ti Ti O O O O Y Y Ti Ti O O O O O O O O O O Y Y Ti Ti O O O O Y Y Ti Ti O O O O O O O O O O Y Y Ti Ti O O O O Y Y Ti Ti O O O O O O O O Y Ti O O Au Au Au Au Au Au Au Au Au Au Au Au Au Au Au Au Au Au Au Au Au Au Au Au Au Au Au Au Au Au Au Au Au Au Au Au Au Au Au Au Au Au Au Au Au Au Au Au", "substrate_atoms": 132, "positions_from_the_learned_potential_A": [[2.0, 2.58, 7.16], [5.12, 2.58, 7.16], [7.13, 4.03, 7.48], [3.56, 3.56, 7.52], [4.97, 5.07, 7.7], [2.16, 5.07, 7.7], [5.33, 1.36, 9.14], [1.79, 1.36, 9.14], [5.26, 6.15, 9.19], [1.87, 6.15, 9.19], [7.13, 2.78, 9.18], [3.56, 0.15, 9.11], [3.56, 7.02, 9.1], [0.0, 5.93, 8.78], [3.56, 3.02, 9.23], [7.13, 9.93, 9.06], [5.13, 5.03, 10.62], [5.68, 7.64, 10.45], [1.45, 7.65, 10.45], [2.0, 5.03, 10.62], [3.56, 8.76, 10.64], [0.0, 3.65, 11.14], [3.56, 3.73, 11.09], [7.13, 8.95, 10.62], [2.12, 2.55, 11.3], [1.44, 0.04, 11.25], [5.68, 0.04, 11.25], [5.01, 2.55, 11.3], [1.72, 6.45, 12.69], [5.4, 6.45, 12.7], [1.8, 1.18, 12.73], [5.35, 1.18, 12.73], [3.56, 7.64, 12.63], [7.13, 5.1, 12.75], [0.0, 2.08, 12.74], [3.57, 0.52, 12.76], [7.13, 8.04, 12.7], [3.56, 4.65, 12.69], [1.46, 0.0, 14.17], [2.1, 2.52, 14.17], [5.02, 2.52, 14.17], [5.67, 0.0, 14.17], [7.13, 3.78, 14.5], [3.56, 8.82, 14.5], [0.0, 8.82, 14.5], [3.56, 3.78, 14.5], [5.67, 7.56, 14.82], [5.02, 5.04, 14.82], [2.1, 5.04, 14.82], [1.46, 7.56, 14.82], [5.35, 1.26, 16.28], [1.78, 1.26, 16.28], [5.35, 6.3, 16.28], [1.78, 6.3, 16.28], [7.13, 2.52, 16.28], [3.56, 0.0, 16.28], [3.56, 7.11, 16.28], [0.0, 5.49, 16.28], [3.56, 2.97, 16.28], [0.0, 9.63, 16.28], [5.02, 5.04, 17.74], [5.67, 7.56, 17.74], [1.46, 7.56, 17.74], [2.1, 5.04, 17.74], [3.56, 8.82, 18.06], [0.0, 3.78, 18.06], [3.56, 3.78, 18.06], [0.0, 8.82, 18.06], [2.1, 2.52, 18.38], [1.46, 0.0, 18.38], [5.67, 0.0, 18.38], [5.02, 2.52, 18.38], [1.78, 6.3, 19.84], [5.35, 6.3, 19.84], [1.78, 1.26, 19.84], [5.35, 1.26, 19.84], [3.56, 7.56, 19.84], [0.0, 5.04, 19.84], [0.0, 2.07, 19.84], [3.56, 0.45, 19.84], [0.0, 8.01, 19.84], [3.56, 4.59, 19.84], [1.46, 0.0, 21.3], [2.1, 2.52, 21.3], [5.02, 2.52, 21.3], [5.67, 0.0, 21.3], [0.0, 3.78, 21.62], [3.56, 8.82, 21.62], [0.0, 8.82, 21.62], [3.56, 3.78, 21.62], [5.67, 7.56, 21.94], [5.02, 5.04, 21.94], [2.1, 5.04, 21.94], [1.46, 7.56, 21.94], [5.28, 1.4, 23.4], [1.83, 1.39, 23.38], [5.36, 6.23, 23.37], [1.78, 6.23, 23.37], [7.12, 2.59, 23.47], [3.56, 0.05, 23.37], [3.57, 7.11, 23.38], [0.0, 5.55, 23.37], [3.55, 3.0, 23.43], [7.13, 9.69, 23.44], [5.02, 5.08, 24.87], [5.69, 7.59, 24.83], [1.46, 7.6, 24.83], [2.14, 5.09, 24.87], [3.58, 8.68, 25.0], [7.11, 3.73, 25.44], [3.57, 3.91, 25.46], [0.01, 8.77, 25.03], [2.08, 2.63, 25.66], [1.57, 0.01, 25.5], [5.53, 10.07, 25.49], [5.0, 2.59, 25.64], [1.82, 6.37, 26.95], [5.36, 6.37, 26.93], [1.68, 1.18, 26.88], [5.4, 1.12, 26.9], [3.59, 7.84, 26.98], [0.02, 5.19, 27.0], [7.09, 1.98, 27.03], [3.54, 1.01, 27.39], [0.02, 8.06, 26.89], [3.58, 4.87, 27.06], [1.35, 0.02, 28.36], [5.69, 9.98, 28.33], [3.41, 9.2, 28.69], [7.08, 8.62, 28.6], [5.72, 7.4, 28.99], [1.63, 7.57, 28.96], [0.21, 7.5, 40.84], [4.96, 8.34, 39.58], [0.21, 7.51, 38.0], [4.96, 8.35, 36.59], [0.22, 7.5, 35.14], [4.98, 8.34, 33.71], [0.28, 7.5, 32.26], [5.06, 8.22, 30.96], [0.21, 2.46, 40.84], [4.96, 3.3, 39.58], [0.21, 2.47, 38.0], [4.96, 3.31, 36.59], [0.2, 2.49, 35.1], [4.94, 3.27, 33.67], [0.22, 2.54, 32.09], [4.95, 3.27, 30.76], [2.58, 9.18, 40.84], [0.2, 10.02, 39.58], [2.58, 9.19, 38.0], [0.21, 10.03, 36.59], [2.59, 9.19, 35.11], [0.23, 10.05, 33.74], [2.7, 9.16, 32.13], [0.36, 0.01, 30.98], [2.58, 4.14, 40.84], [0.2, 4.98, 39.58], [2.58, 4.15, 38.0], [0.21, 4.99, 36.59], [2.57, 4.15, 35.09], [0.18, 5.0, 33.65], [2.53, 4.14, 32.03], [0.06, 5.02, 30.77], [4.96, 0.78, 40.84], [2.58, 1.62, 39.58], [4.96, 0.79, 38.0], [2.58, 1.63, 36.59], [4.95, 0.8, 35.11], [2.58, 1.65, 33.66], [5.03, 0.77, 32.1], [2.68, 1.62, 30.8], [4.96, 5.82, 40.84], [2.58, 6.66, 39.58], [4.96, 5.83, 38.0], [2.58, 6.67, 36.59], [4.95, 5.82, 35.11], [2.61, 6.64, 33.63], [4.86, 5.73, 32.14], [2.49, 6.57, 30.72]], "relaxed_positions_A": [[2.0, 2.58, 7.16], [5.12, 2.58, 7.16], [7.13, 4.03, 7.48], [3.56, 3.56, 7.52], [4.97, 5.07, 7.7], [2.16, 5.07, 7.7], [5.33, 1.36, 9.14], [1.79, 1.36, 9.14], [5.26, 6.15, 9.19], [1.87, 6.15, 9.19], [7.13, 2.78, 9.18], [3.56, 0.15, 9.11], [3.56, 7.02, 9.1], [0.0, 5.93, 8.78], [3.56, 3.02, 9.23], [7.13, 9.93, 9.06], [5.13, 5.03, 10.62], [5.68, 7.64, 10.45], [1.45, 7.65, 10.45], [2.0, 5.03, 10.62], [3.56, 8.76, 10.64], [0.0, 3.65, 11.14], [3.56, 3.73, 11.09], [7.13, 8.95, 10.62], [2.12, 2.55, 11.3], [1.44, 0.04, 11.25], [5.68, 0.04, 11.25], [5.01, 2.55, 11.3], [1.72, 6.45, 12.69], [5.4, 6.45, 12.7], [1.8, 1.18, 12.73], [5.35, 1.18, 12.73], [3.56, 7.64, 12.63], [7.13, 5.1, 12.75], [0.0, 2.08, 12.74], [3.57, 0.52, 12.76], [7.13, 8.04, 12.7], [3.56, 4.65, 12.69], [1.46, 0.0, 14.17], [2.1, 2.52, 14.17], [5.02, 2.52, 14.17], [5.67, 0.0, 14.17], [7.13, 3.78, 14.5], [3.56, 8.82, 14.5], [0.0, 8.82, 14.5], [3.56, 3.78, 14.5], [5.67, 7.56, 14.82], [5.02, 5.04, 14.82], [2.1, 5.04, 14.82], [1.46, 7.56, 14.82], [5.35, 1.26, 16.28], [1.78, 1.26, 16.28], [5.35, 6.3, 16.28], [1.78, 6.3, 16.28], [7.13, 2.52, 16.28], [3.56, 0.0, 16.28], [3.56, 7.11, 16.28], [0.0, 5.49, 16.28], [3.56, 2.97, 16.28], [0.0, 9.63, 16.28], [5.02, 5.04, 17.74], [5.67, 7.56, 17.74], [1.46, 7.56, 17.74], [2.1, 5.04, 17.74], [3.56, 8.82, 18.06], [0.0, 3.78, 18.06], [3.56, 3.78, 18.06], [0.0, 8.82, 18.06], [2.1, 2.52, 18.38], [1.46, 0.0, 18.38], [5.67, 0.0, 18.38], [5.02, 2.52, 18.38], [1.78, 6.3, 19.84], [5.35, 6.3, 19.84], [1.78, 1.26, 19.84], [5.35, 1.26, 19.84], [3.56, 7.56, 19.84], [0.0, 5.04, 19.84], [0.0, 2.07, 19.84], [3.56, 0.45, 19.84], [0.0, 8.01, 19.84], [3.56, 4.59, 19.84], [1.46, 0.0, 21.3], [2.1, 2.52, 21.3], [5.02, 2.52, 21.3], [5.67, 0.0, 21.3], [0.0, 3.78, 21.62], [3.56, 8.82, 21.62], [0.0, 8.82, 21.62], [3.56, 3.78, 21.62], [5.67, 7.56, 21.94], [5.02, 5.04, 21.94], [2.1, 5.04, 21.94], [1.46, 7.56, 21.94], [5.28, 1.4, 23.42], [1.83, 1.39, 23.4], [5.36, 6.23, 23.38], [1.78, 6.23, 23.38], [7.12, 2.59, 23.46], [3.56, 0.05, 23.37], [3.57, 7.11, 23.38], [0.0, 5.55, 23.37], [3.56, 3.0, 23.41], [7.12, 9.67, 23.43], [5.02, 5.08, 24.86], [5.69, 7.58, 24.83], [1.46, 7.6, 24.83], [2.14, 5.09, 24.86], [3.58, 8.69, 25.01], [7.1, 3.74, 25.43], [3.57, 3.9, 25.47], [0.01, 8.77, 25.05], [2.07, 2.63, 25.62], [1.57, 0.02, 25.47], [5.54, 10.08, 25.48], [5.01, 2.59, 25.61], [1.81, 6.38, 26.95], [5.36, 6.38, 26.96], [1.67, 1.18, 26.87], [5.4, 1.11, 26.92], [3.59, 7.84, 26.98], [0.02, 5.2, 26.97], [7.09, 1.99, 27.0], [3.53, 0.99, 27.34], [0.02, 8.05, 26.89], [3.58, 4.88, 27.04], [1.35, 0.01, 28.3], [5.67, 9.97, 28.3], [3.39, 9.21, 28.69], [7.1, 8.59, 28.62], [5.75, 7.38, 28.99], [1.63, 7.58, 28.94], [0.21, 7.49, 40.86], [4.96, 8.33, 39.6], [0.21, 7.49, 38.02], [4.96, 8.33, 36.61], [0.23, 7.48, 35.14], [4.98, 8.32, 33.75], [0.29, 7.47, 32.26], [5.07, 8.23, 30.98], [0.21, 2.45, 40.86], [4.96, 3.29, 39.6], [0.21, 2.45, 38.02], [4.96, 3.29, 36.61], [0.2, 2.48, 35.12], [4.93, 3.24, 33.7], [0.2, 2.5, 32.15], [4.94, 3.25, 30.78], [2.58, 9.17, 40.86], [0.21, 10.01, 39.6], [2.59, 9.17, 38.02], [0.21, 10.01, 36.61], [2.59, 9.17, 35.11], [0.22, 10.04, 33.77], [2.71, 9.13, 32.12], [0.33, -0.04, 31.01], [2.58, 4.13, 40.86], [0.21, 4.97, 39.6], [2.59, 4.13, 38.02], [0.21, 4.97, 36.61], [2.57, 4.14, 35.1], [0.19, 4.98, 33.69], [2.53, 4.11, 32.09], [0.08, 4.96, 30.81], [4.96, 0.77, 40.86], [2.58, 1.61, 39.6], [4.96, 0.77, 38.02], [2.58, 1.61, 36.61], [4.94, 0.78, 35.12], [2.56, 1.63, 33.71], [5.01, 0.76, 32.14], [2.66, 1.6, 30.86], [4.96, 5.81, 40.86], [2.58, 6.65, 39.6], [4.96, 5.81, 38.02], [2.58, 6.65, 36.61], [4.96, 5.79, 35.12], [2.62, 6.63, 33.67], [4.87, 5.71, 32.17], [2.52, 6.52, 30.75]], "largest_force_eV_per_A": 0.04}, "notes_on_the_results": {"warnings": ["Y₂Ti₂O₇'s bare levels, and so the dipole, are those of its partly filled plane, and may be far from a real surface's. So may the line-up, where the crystals hardly bond."]}, "run_times": ["structure search with the learned potential PET-MAD and D3 (180 atoms): 539 s on 16 vCPUs (AMD EPYC).", "r²SCAN+rVV10 potentials and edges of a bulk crystal in our DFT code (22 atoms): 8 s on 16 vCPUs (AMD EPYC).", "HSE06 band edges of a bulk crystal in our DFT code (22 atoms): 8 s on 60 vCPUs (AMD EPYC).", "r²SCAN+rVV10 relaxation of a slab in our DFT code, 3 runs (48 to 180 atoms): 26 to 591 s each on 16 vCPUs (AMD EPYC).", "r²SCAN+rVV10 single point of a slab in our DFT code (180 atoms): 534 s on 60 vCPUs (Intel Xeon).", "r²SCAN+rVV10 single point of a slab in our DFT code, 2 runs (48 to 132 atoms): 55 to 201 s each on 16 vCPUs (AMD EPYC)."]}